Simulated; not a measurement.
{"property": "nucleation of a metal on a surface: a small cluster, flat against heaped", "metal": "Nb", "atoms": 3, "substrate": "monolayer 1T-HfS₂", "series": ["Nb clusters on monolayer 1T-HfS₂, by the number of atoms", "Clusters of 3 atoms on monolayer 1T-HfS₂, by the metal", "Clusters of 3 Nb atoms, by the substrate"], "slab": "It's one free-standing layer. Its cell has 48 atoms.", "method": "Plane-wave PAW DFT, with a dipole correction, a 2×2 k-mesh and 0.03 eV of Gaussian smearing, from which the energies are extrapolated to none. r²SCAN+rVV10 (cutoff 450 eV) chose the structures. PBEsol (420 eV) and rev-vdW-DF2 (420 eV) relaxed those again wherever they give a value, with no wider search. Each of these has its own lattice constant. In the DFT code each final energy had a search for lower electronic states with collinear spins, which doesn't try every magnetic order. There is no spin–orbit, zero-point or thermal term, and no vibrations were calculated. The free atom is in each method's lowest state, which needn't be the real atom's.", "search": "The learned potentials PET-MAD-S v1.6.0 and PET-OMat-S v1.0.0 (with D3) and a third one relaxed 370 random, grown and altered starts, and any that split or came within 4.3 Å of its periodic image was dropped. r²SCAN+rVV10 at 450 eV on a 1×1 k-mesh shifted off Γ began to relax 19 of their low structures, and went on with 10, of which 6 had the full settings. A potential also chose some of the relaxations' steps, but every structure here ends on DFT's own forces (at most 0.06 eV/Å, or 0.08 in the other relaxed methods).", "definitions": "A cluster is heaped if an atom sits on top of others, or stands over 1.2 Å above one and clearly further from the slab, so an upright one counts. Any other is called flat, and can be tilted, puckered or even three-dimensional. Either may be a saddle. One under which a bond of the slab has parted counts apart, as reacted. Reactions, alloying and defects weren't searched for. But for their difference, the energies are of the lower of flat and heaped, and a positive binding is a gain.", "known_errors": "This method missed our own marks against measurements. In r²SCAN+rVV10, dimers' binding on metals had a median error of 47% (0.09 eV; always guessing the measured median gives 34%), too strong in 6 of 14, with the right sign in 10 of 11 changes over 0.1 eV. Lone atoms' binding, nearly all on metals, had a median error of 26% (0.53 eV; always guessing the measured median gives 15%), too strong in 21 of 26, with the right sign in 48 of 62 changes over 0.1 eV. Whether the flat cluster of six is the lower gave the observed wetting in 50 of 59 pairs, and wrongly said 'wets' in 9 and 'does not wet' in 0, while guessing that metals alone are wetted gets 50. No nitride, silica or passivated face was among these. A search of twice the effort from another seed, on 25 random pairs of this sort, ended over 0.1 eV lower for 8 of 129 structures and as much higher for 1 (by at most 1.2 eV, or 11% of that one's binding against free atoms). It found 6 forms that the first hadn't, and missed 3. With a denser mesh (and a metal one layer thicker) or a wider sheet, the binding per atom of 12 clusters of four against free atoms moved by at most 0.09 eV (2%). Heaped less flat moved by at most 0.11 eV (10% of its mean size), but for one case whose new search missed the lowest heap, by 2.0 eV.", "doubts": ["Some of these results are doubtful; see the notes after them."], "changes_of_form": ["In PBEsol the heaped cluster reacted with the surface."], "structures_in_r²SCAN+rVV10": {"surface_cell_ang": [[14.53, 0.0], [7.27, 12.59]], "flat": {"shape": "planar", "raised_atoms": 0, "distances_between_neighbours_ang": [2.56, 2.58], "each_atom's_nearest_in_the_slab_ang": ["S 2.38, S 2.43, S 2.48", "S 2.38, S 2.39, S 2.56", "S 2.35, S 2.51"], "heights_over_the_clean_slab's_highest_atom_but_H_ang": [1.0, 1.2, 1.51], "largest_move_of_a_slab_atom_but_H_ang": 0.32, "bader_charge_e": 2.21, "atoms'_Hirshfeld_moments_muB": [0.5, 0.5, 0.0], "moment_of_the_cell_muB": 1.0, "highest_filled_and_lowest_empty_level_on_the_mesh_from_the_vacuum_eV": [-4.29, -4.14], "binding_within_the_cluster_lifted_off_and_frozen_eV": 4.54, "binding_of_that_frozen_cluster_to_the_slab_eV": 8.56, "distance_to_its_periodic_image_ang": 11.0, "atoms_from_its_middle_ang": ["Nb 2.08 0.59 -0.24", "Nb -1.65 -1.41 -0.04", "Nb -0.44 0.82 0.28"], "nearest_slab_atoms_ang": ["S 0.37 -0.84 -1.17", "S 2.24 2.79 -1.13", "S -3.46 -0.50 -1.29", "S 4.06 -0.58 -1.17", "S -1.54 2.61 -1.10", "S -1.47 -3.68 -1.21", "Hf -1.48 -1.58 -2.87", "Hf 0.41 1.47 -2.53", "Hf 3.91 1.56 -2.68", "Hf 2.17 -1.51 -2.69"]}, "heaped": {"shape": "planar", "raised_atoms": 1, "distances_between_neighbours_ang": [2.5, 2.51, 3.01], "each_atom's_nearest_in_the_slab_ang": ["S 2.37, S 2.40, S 2.59", "S 2.37, S 2.40, S 2.59", "S 3.52"], "heights_over_the_clean_slab's_highest_atom_but_H_ang": [1.07, 1.07, 3.06], "largest_move_of_a_slab_atom_but_H_ang": 0.33, "bader_charge_e": 1.8, "atoms'_Hirshfeld_moments_muB": [0.1, 0.1, 1.9], "moment_of_the_cell_muB": 2.0, "work_function_eV": 4.21, "binding_within_the_cluster_lifted_off_and_frozen_eV": 5.93, "binding_of_that_frozen_cluster_to_the_slab_eV": 6.88, "distance_to_its_periodic_image_ang": 11.5, "atoms_from_its_middle_ang": ["Nb 0.69 1.34 -0.66", "Nb -0.82 -1.26 -0.66", "Nb 0.13 -0.08 1.33"], "nearest_slab_atoms_ang": ["S -1.32 0.77 -1.77", "S 2.73 0.57 -1.66", "S 0.87 -2.64 -1.66", "S 0.78 3.74 -1.63", "S -2.85 -2.54 -1.63", "Hf 0.70 -0.40 -3.03"]}, "reacted": {"shape": "planar", "distances_between_neighbours_ang": [2.53, 2.55, 2.61], "each_atom's_nearest_in_the_slab_ang": ["S 2.40, S 2.44, S 2.53", "S 2.65, S 2.93, Hf 2.94, S 2.97, Hf 3.00, Hf 3.02", "S 2.43, S 2.46, S 2.56"], "heights_over_the_clean_slab's_highest_atom_but_H_ang": [1.2, 0.45, 1.38], "slab_bonds_parted": {"Hf–S": 3}, "largest_move_of_a_slab_atom_but_H_ang": 2.97, "bader_charge_e": 2.14, "atoms'_Hirshfeld_moments_muB": [0.0, 0.0, 0.0], "moment_of_the_cell_muB": 0.0, "work_function_eV": 4.59, "distance_to_its_periodic_image_ang": 12.3, "atoms_from_its_middle_ang": ["Nb 1.48 -0.15 0.19", "Nb -0.77 -1.10 -0.56", "Nb -0.71 1.25 0.37"], "nearest_slab_atoms_ang": ["S -0.13 -0.51 1.94", "S 3.45 -0.92 -1.01", "S -2.26 2.40 -1.16", "S 1.37 2.17 -0.80", "Hf -0.32 1.05 -2.52", "S -1.99 -3.68 -1.21", "S -3.64 -0.80 -1.27", "Hf 1.40 -1.82 -2.51", "Hf -2.10 -1.86 -3.16"]}}, "lone_adatom": {"binding_against_the_free_atom_eV": {"r²SCAN+rVV10": 4.46, "PBEsol": 5.79, "rev-vdW-DF2": 5.22}, "in_r²SCAN+rVV10": {"each_atom's_nearest_in_the_slab_ang": ["S 2.37, S 2.37, S 2.37"], "heights_over_the_clean_slab's_highest_atom_but_H_ang": [0.88], "largest_move_of_a_slab_atom_but_H_ang": 0.2, "bader_charge_e": 1.05, "atoms'_Hirshfeld_moments_muB": [0.6], "moment_of_the_cell_muB": 1.0, "highest_filled_and_lowest_empty_level_on_the_mesh_from_the_vacuum_eV": [-5.15, -4.93]}}, "free_atom's_unpaired_electrons": {"r²SCAN+rVV10": 5.0, "PBEsol": 5.0, "rev-vdW-DF2": 5.0, "HSE06+D3(BJ)": 5.0}, "bulk_metal_cohesive_energy_eV": {"r²SCAN+rVV10": 6.76, "PBEsol": 7.7, "rev-vdW-DF2": 7.34}, "clean_slab_in_r²SCAN+rVV10": {"band_edges_from_the_vacuum_on_a_3x3_mesh_through_Gamma_eV": [-6.71, -5.08]}, "other_runs": "Those of the lone adatom, the clean slab and the other references are in this pair's record of two atoms, and each smaller cluster's in its own.", "notes_on_the_results": {"doubts": ["With 3 Nb, a flat structure that was about 1.0 eV lower on the rough settings didn't keep that form as it was relaxed further. So the flat one that is left lies high, and the energies that would rest on it are left out.", "With 3 Nb a reacted structure lies lower in r²SCAN+rVV10, so the intact ones that the energies use are only metastable.", "The program questioned the state or energy of the heaped cluster of 2 in HSE06+D3(BJ) (excitonic_instability), the heaped cluster in r²SCAN+rVV10 (reoriented_spins), the free atom in PBEsol (fractionally_occupied_shell) and the free atom in rev-vdW-DF2 (fractionally_occupied_shell)."]}, "run_times": ["relaxations with a learned potential, and not DFT, 4 runs (51 atoms): 1 to 13 s each on one shared H100.", "search for a cluster's structures on the learned potential PET-MAD-S v1.6.0 (51 atoms): 223 s on 8 vCPUs (AMD EPYC).", "search for a cluster's structures on the learned potential PET-OMat-S v1.0.0 (51 atoms): 162 s on 8 vCPUs (Intel Xeon).", "r²SCAN+rVV10 points of a first look at a cluster, in the DFT code, 8 runs (51 atoms): 14 to 25 s each on one H100.", "r²SCAN+rVV10 points of a first look at a cluster (first steps chosen on PET-MAD-S v1.6.0, corrected to them), in the DFT code, 5 runs (51 atoms): 22 to 28 s each on one H100.", "r²SCAN+rVV10 points of a first look at a cluster (first steps chosen on PET-OMat-S v1.0.0, corrected to them), in the DFT code, 6 runs (51 atoms): 22 to 31 s each on one H100.", "r²SCAN+rVV10 points that relax a cluster (first steps chosen on PET-OMat-S v1.0.0, corrected to them), in the DFT code, 3 runs (51 atoms): 31 to 52 s each on one H100.", "r²SCAN+rVV10 points that relax a cluster (first steps chosen on PET-MAD-S v1.6.0, corrected to them), in the DFT code, 4 runs (51 atoms): 23 to 45 s each on one H100.", "r²SCAN+rVV10 points that relax a cluster, with the search for lower states (first steps chosen on PET-OMat-S v1.0.0, corrected to them), in the DFT code (51 atoms): 85 s on one H100.", "r²SCAN+rVV10 points that relax a cluster, with the search for lower states (first steps chosen on PET-MAD-S v1.6.0, corrected to them), in the DFT code, 2 runs (51 atoms): 40 to 42 s each on one H100.", "r²SCAN+rVV10 points that relax a cluster, in the DFT code, 3 runs (51 atoms): 13 to 38 s each on one H100.", "r²SCAN+rVV10 points that relax a cluster, with the search for lower states, in the DFT code, 3 runs (51 atoms): 43 to 51 s each on one H100.", "PBEsol points that relax a cluster, with the search for lower states, in the DFT code (51 atoms): 36 s on one H100.", "rev-vdW-DF2 points that relax a cluster, with the search for lower states, in the DFT code (51 atoms): 56 s on one H100.", "r²SCAN+rVV10 single points of a cluster lifted off its slab, with the search for lower states, in the DFT code, 2 runs (3 atoms): 14 to 21 s each on one H100.", "PBEsol points that relax a cluster, with the search for lower states (first steps chosen on PET-MAD-S v1.6.0, corrected to them), in the DFT code (51 atoms): 40 s on one H100.", "rev-vdW-DF2 points that relax a cluster, with the search for lower states (first steps chosen on PET-MAD-S v1.6.0, corrected to them), in the DFT code (51 atoms): 33 s on one H100."]}